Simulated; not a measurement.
{"material": "C2/c Ta₂O₅(100) on P6₃/mmc K₃P(0001)", "family": "junctions of semiconductors and insulators", "design": {"substrate": "K3P", "film": "Ta2O5", "fit": 1}, "method": "One abrupt interface between two stoichiometric slabs in vacuum, at 0 K, with the film strained to the substrate. Indices are on the axes of each space group's standard setting. Each crystal was relaxed beforehand in r²SCAN+rVV10 in VASP. The learned potential PET-MAD ranked its faces and endings, and with D3 chose the arrangement, and but for magnetic metals and some other magnets set the film's thinning and inner displacements and each slab's far face, which DFT holds as they are. r²SCAN+rVV10 in our DFT code (PAW, 480 eV, dipole correction) relaxed up to 6 Å on each side of the interface, and the same atoms of each slab alone, for up to three pairs of endings. The values are those of the pair with the highest work of separation less the cost of its two cuts, which is the potential's less what the bare slabs gain in DFT. Band edges are those of the unstrained bulk crystals in HSE06, plus any spin–orbit shift from r²SCAN in VASP, lined up by the atoms' potentials in each slab's middle, and followed to the interface along any field there.", "check_against_measurements": {"summary": "The valence offsets were compared with published measurements on 103 pairs, whatever face was measured, and the conduction offsets on 40, many of them derived from measured gaps. They were 0.91 and 0.93 eV off (root mean square). Half of the valence offsets were within 0.38 eV, but 19 missed by over 1 eV, and the worst by 3.9 eV. Sorted afterwards, those with a face that is said to be made neutral by a partly filled plane, or with a warning of a field, did no better than predicting no change, and those with a gap of over 6 eV were about 1.2 eV off. The work and the dipole are unchecked. About a fifth of the library was added after this comparison: most of its magnets, ordered alloys and semimetals, every crystal of over 24 atoms, and those with Pr, Nd or a noble gas.", "properties": {"valence offset": {"bar": "missed, with a mean error in a change of 0.92 eV, against a bar of 0.35 and 1.76 for predicting no change", "least_change_taken_as_resolved": "0.95 eV"}, "conduction offset": {"bar": "missed, with a mean error in a change of 0.70 eV, against a bar of 0.35 and 1.42 for predicting no change", "least_change_taken_as_resolved": "0.95 eV"}}}, "known_limit": "Our DFT code often warns that a k-mesh, which is shifted off Γ, lacks the crystal's symmetry. For 107 bulk crystals with that warning, the HSE06 gaps were within 0.1 eV of VASP's. Its effect on the slabs is untested.", "warnings": ["This is the B form of Ta₂O₅, which is made under pressure, and not the form of usual films.", "Nothing tests whether the two crystals would react, or whether this interface could be grown. Other faces, endings or oxygen contents can give very different values."], "caution": "Some of these results are doubtful; see the notes after them.", "substrate": {"formula": "K3P", "space_group": "P6_3/mmc", "lattice_lengths_A": [5.642, 5.642, 9.967], "face": "(0001)", "cells_in_the_ending": 1, "outer_planes_before_relaxing": "K, KP at 1.7 Å", "hse06_gap_eV": 0.87, "r2scan_rvv10_gap_without_spin_orbit_coupling_eV": 0.59, "spin_orbit_coupling_included": false, "bare_ionisation_energy_eV": 2.42, "bare_electron_affinity_eV": 1.55}, "film": {"formula": "Ta2O5", "space_group": "C2/c", "lattice_lengths_A": [12.798, 4.838, 5.511], "face": "(100)", "cells_in_the_ending": 1, "outer_planes_before_relaxing": "O₂, Ta₂ at 0.8 Å, O₂ at 1.2 Å, O₂ at 2.5 Å", "note": "The lattice lengths are the unstrained crystal's, and the bare levels the strained film's.", "hse06_gap_eV": 4.69, "r2scan_rvv10_gap_without_spin_orbit_coupling_eV": 3.68, "spin_orbit_coupling_included": true, "bare_ionisation_energy_eV": 8.78, "bare_electron_affinity_eV": 4.09}, "fit": "2 cells of Ta₂O₅(100) on 2 of K₃P(0001), with [001] along [11-20], in 55.1 Å² and 124 atoms; the film is strained by +2.4% and +1.0% in the plane and −1.0% along its normal", "values": {"valence_offset_eV": -4.22, "conduction_offset_eV": -0.4, "work_of_separation_J_per_m2": 0.61, "shortest_distance_across_A": 2.64, "interface_dipole_eV": 2.14, "alignment": "staggered (type II), with the lower conduction edge in Ta₂O₅ and the higher valence edge in K₃P"}, "standard_errors": {"valence_offset_eV": 0.2, "conduction_offset_eV": 0.2, "interface_dipole_eV": 0.2}, "definitions": {"valence_offset_eV": "The film's valence edge less the substrate's.", "conduction_offset_eV": "The film's conduction edge less the substrate's.", "work_of_separation_J_per_m2": "The energy to part the interface into two relaxed slabs, with the film still strained.", "shortest_distance_across_A": "The shortest distance between an atom of the substrate and one of the film.", "interface_dipole_eV": "How far joining raises the film's levels against the substrate's, from where a common vacuum level puts them.", "standard_errors": "Rough allowances for tied endings, a field in a slab, charge in r²SCAN's bands or a semimetal's gap on the k-mesh. They aren't statistical, and leave out the method's own error."}, "search": ["the learned potential PET-MAD, with D3's dispersion, relaxed 32 placings, and has a work of separation of 0.93 J/m² for this one", "K₃P ends, before relaxing and in one cell of its face, in K, KP at 1.7 Å", "Ta₂O₅ ends, before relaxing and in one cell of its face, in O₂, Ta₂ at 0.8 Å, O₂ at 1.2 Å, O₂ at 2.5 Å"], "other_endings": [], "bonding": "shortest distance across 2.64 Å (O–K, the film's atom first); contacts within 1.17 times their covalent radii and 0.7 Å of both atoms' shortest: O–K 14.5 per nm² at 2.64–3.10 Å", "structure": {"cell_A": [[5.642, 0.0, 0.0], [0.0, 9.772, 0.0], [0.0, 0.0, 57.6]], "symbols": "K K P K K K P K K K P K K K P K K K P K K K P K K K P K K K P K K K P K K K P K O O Ta Ta O O O O O O Ta Ta O O O O Ta Ta O O O O O O Ta Ta O O O O Ta Ta O O O O O O Ta Ta O O O O Ta Ta O O O O O O Ta Ta O O O O Ta Ta O O O O O O Ta Ta O O O O Ta Ta O O O O O O Ta Ta O O", "substrate_atoms": 40, "positions_from_the_learned_potential_A": [[0.01, 3.26, 7.3], [0.01, 9.77, 9.04], [2.82, 1.62, 9.05], [5.64, 3.26, 10.75], [2.82, 1.63, 12.38], [0.0, 0.0, 14.06], [0.0, 3.26, 14.06], [2.82, 1.63, 15.74], [0.0, 3.26, 17.36], [0.0, 0.0, 19.04], [2.82, 1.63, 19.04], [0.0, 3.26, 20.73], [2.82, 1.63, 22.34], [0.0, 0.0, 24.03], [0.0, 3.26, 24.03], [2.82, 1.63, 25.71], [0.0, 2.75, 27.5], [0.0, 0.06, 30.35], [2.83, 1.76, 28.86], [5.6, 4.19, 30.78], [2.83, 8.14, 7.3], [2.83, 4.88, 9.04], [5.64, 6.5, 9.05], [2.82, 8.14, 10.75], [5.64, 6.51, 12.38], [2.82, 4.89, 14.06], [2.82, 8.14, 14.06], [5.64, 6.51, 15.74], [2.82, 8.14, 17.36], [2.82, 4.89, 19.04], [5.64, 6.51, 19.04], [2.82, 8.14, 20.73], [5.64, 6.51, 22.34], [2.82, 4.89, 24.03], [2.82, 8.14, 24.03], [5.64, 6.51, 25.71], [2.83, 8.48, 27.65], [2.82, 4.96, 28.36], [0.0, 6.72, 28.93], [2.81, 7.27, 31.01], [3.86, 8.45, 50.3], [1.04, 3.63, 50.3], [2.43, 7.38, 49.54], [5.25, 4.7, 49.54], [0.98, 6.07, 49.55], [3.8, 6.0, 49.55], [5.3, 4.14, 47.74], [2.48, 7.94, 47.74], [1.52, 5.79, 46.4], [4.34, 6.3, 46.39], [0.02, 4.83, 46.0], [2.84, 7.26, 46.0], [3.79, 3.94, 45.22], [0.98, 8.16, 45.22], [5.5, 5.71, 44.11], [2.67, 6.38, 44.12], [3.63, 4.81, 43.33], [0.82, 7.26, 43.33], [2.12, 3.87, 42.94], [4.95, 8.22, 42.94], [1.25, 6.57, 41.6], [4.03, 5.53, 41.6], [3.15, 8.23, 40.26], [0.32, 3.86, 40.25], [1.64, 7.28, 39.86], [4.45, 4.83, 39.87], [5.41, 6.38, 39.08], [2.6, 5.71, 39.08], [1.46, 8.16, 37.94], [4.28, 3.93, 37.96], [5.25, 7.26, 37.21], [2.42, 4.85, 37.23], [3.75, 6.3, 36.79], [0.93, 5.8, 36.79], [2.81, 4.22, 35.41], [5.6, 7.85, 35.34], [4.27, 6.04, 33.36], [1.49, 6.1, 33.41], [2.85, 4.69, 33.63], [0.02, 7.39, 33.55], [1.39, 3.6, 32.91], [4.23, 8.56, 32.79], [3.86, 3.56, 50.3], [1.04, 8.51, 50.3], [2.43, 2.5, 49.54], [5.25, 9.59, 49.54], [0.98, 1.19, 49.55], [3.8, 1.12, 49.55], [5.3, 9.03, 47.74], [2.48, 3.06, 47.74], [1.52, 0.91, 46.4], [4.34, 1.41, 46.39], [0.02, 9.72, 46.0], [2.84, 2.38, 46.0], [3.79, 8.82, 45.22], [0.98, 3.27, 45.22], [5.5, 0.82, 44.11], [2.67, 1.49, 44.12], [3.63, 9.7, 43.33], [0.82, 2.37, 43.33], [2.12, 8.75, 42.94], [4.95, 3.34, 42.94], [1.25, 1.68, 41.6], [4.03, 0.64, 41.6], [3.15, 3.34, 40.26], [0.32, 8.75, 40.25], [1.64, 2.39, 39.86], [4.45, 9.72, 39.87], [5.41, 1.5, 39.08], [2.6, 0.83, 39.08], [1.48, 3.27, 37.95], [4.3, 8.82, 37.94], [5.23, 2.36, 37.27], [2.42, 9.73, 37.23], [3.74, 1.41, 36.77], [0.92, 0.9, 36.78], [2.8, 8.96, 35.46], [0.0, 3.16, 35.53], [4.34, 1.11, 33.82], [1.52, 1.22, 33.81], [2.87, 9.62, 33.74], [0.05, 2.48, 33.82], [1.41, 8.62, 32.82], [4.24, 3.51, 32.95]], "relaxed_positions_A": [[0.01, 3.26, 7.3], [0.01, 9.77, 9.04], [2.82, 1.62, 9.05], [5.64, 3.26, 10.75], [2.82, 1.63, 12.38], [0.0, 0.0, 14.06], [0.0, 3.26, 14.06], [2.82, 1.63, 15.74], [0.0, 3.26, 17.36], [0.0, 0.0, 19.04], [2.82, 1.63, 19.04], [0.0, 3.26, 20.73], [2.82, 1.63, 22.34], [0.0, 0.0, 24.03], [0.0, 3.26, 24.03], [2.82, 1.63, 25.71], [0.0, 2.66, 27.45], [-0.0, -0.02, 30.41], [2.82, 1.76, 29.0], [5.61, 3.94, 30.61], [2.83, 8.14, 7.3], [2.83, 4.88, 9.04], [5.64, 6.5, 9.05], [2.82, 8.14, 10.75], [5.64, 6.51, 12.38], [2.82, 4.89, 14.06], [2.82, 8.14, 14.06], [5.64, 6.51, 15.74], [2.82, 8.14, 17.36], [2.82, 4.89, 19.04], [5.64, 6.51, 19.04], [2.82, 8.14, 20.73], [5.64, 6.51, 22.34], [2.82, 4.89, 24.03], [2.82, 8.14, 24.03], [5.64, 6.51, 25.71], [2.82, 8.49, 27.64], [2.81, 4.96, 28.31], [-0.01, 6.68, 29.02], [2.81, 7.24, 30.97], [3.85, 8.46, 50.27], [1.03, 3.64, 50.27], [2.42, 7.39, 49.51], [5.24, 4.71, 49.5], [0.97, 6.08, 49.51], [3.79, 6.01, 49.51], [5.29, 4.15, 47.7], [2.46, 7.95, 47.71], [1.51, 5.8, 46.37], [4.33, 6.31, 46.36], [0.01, 4.84, 45.96], [2.83, 7.27, 45.97], [3.78, 3.95, 45.19], [0.97, 8.17, 45.18], [5.49, 5.72, 44.07], [2.66, 6.39, 44.08], [3.62, 4.82, 43.29], [0.81, 7.27, 43.29], [2.11, 3.88, 42.9], [4.93, 8.23, 42.91], [1.24, 6.58, 41.56], [4.02, 5.54, 41.56], [3.14, 8.24, 40.22], [0.31, 3.87, 40.21], [1.63, 7.29, 39.83], [4.44, 4.84, 39.83], [5.4, 6.39, 39.05], [2.59, 5.72, 39.04], [1.48, 8.18, 37.92], [4.28, 3.94, 37.94], [5.28, 7.27, 37.15], [2.45, 4.86, 37.18], [3.77, 6.3, 36.75], [0.95, 5.82, 36.76], [2.79, 4.18, 35.38], [5.59, 7.9, 35.32], [4.25, 6.07, 33.45], [1.48, 6.13, 33.47], [2.83, 4.7, 33.61], [0.01, 7.4, 33.52], [1.38, 3.65, 32.86], [4.23, 8.57, 32.76], [3.85, 3.57, 50.27], [1.03, 8.52, 50.27], [2.42, 2.5, 49.51], [5.24, 9.6, 49.5], [0.97, 1.2, 49.51], [3.79, 1.13, 49.51], [5.29, 9.04, 47.7], [2.46, 3.07, 47.71], [1.51, 0.92, 46.37], [4.33, 1.42, 46.36], [0.01, 9.72, 45.96], [2.83, 2.38, 45.97], [3.78, 8.83, 45.19], [0.97, 3.28, 45.18], [5.49, 0.83, 44.07], [2.66, 1.5, 44.08], [3.62, 9.71, 43.29], [0.81, 2.38, 43.29], [2.11, 8.76, 42.9], [4.93, 3.35, 42.91], [1.24, 1.69, 41.56], [4.02, 0.65, 41.56], [3.14, 3.35, 40.22], [0.31, 8.76, 40.21], [1.63, 2.4, 39.83], [4.44, 9.73, 39.83], [5.4, 1.51, 39.05], [2.59, 0.84, 39.04], [1.48, 3.29, 37.93], [4.3, 8.83, 37.92], [5.26, 2.38, 37.21], [2.45, 9.74, 37.17], [3.76, 1.42, 36.74], [0.94, 0.93, 36.75], [2.78, 9.01, 35.39], [-0.02, 3.18, 35.47], [4.32, 1.16, 33.76], [1.49, 1.25, 33.75], [2.84, 9.66, 33.65], [0.03, 2.52, 33.75], [1.4, 8.63, 32.78], [4.24, 3.57, 32.88]], "largest_force_eV_per_A": 0.062}, "notes_on_the_results": {"warnings": ["The slab of Ta₂O₅ carries a field, by which its levels are put 0.23 eV lower at the interface than in its middle. The values are less sure for that.", "In r²SCAN's narrower gaps the two crystals' bands overlap, so charge that passes between them may make the offsets too small.", "The joined cell has rearranged, moving an atom of K in K₃P by 1.4 Å, and another search could end elsewhere."]}, "run_times": ["structure search with the learned potential PET-MAD and D3 (124 atoms): 344 s on 16 vCPUs (AMD EPYC).", "r²SCAN+rVV10 potentials and edges of a bulk crystal in our DFT code, 2 runs (8 to 14 atoms): 7 to 9 s each on 16 vCPUs (AMD EPYC, Intel Xeon).", "HSE06 band edges of a bulk crystal in our DFT code, 2 runs (8 to 14 atoms): 8 to 10 s each on 16 vCPUs (AMD EPYC).", "r²SCAN+rVV10 relaxation of a slab in our DFT code, 3 runs (40 to 124 atoms): 42 to 388 s each on 16 vCPUs (AMD EPYC, Intel Xeon).", "r²SCAN+rVV10 single point of a slab in our DFT code, 3 runs (40 to 124 atoms): 19 to 124 s each on 16 vCPUs (AMD EPYC)."]}